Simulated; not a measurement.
{"formula": "Fr2ZrSe3", "space_group": "Cmcm", "property": "relaxed structure and formation energy", "method": {"name": "r²SCAN+rVV10", "program": "dft", "known_error": "On compounds with a large volume per atom in our tests, it missed measured formation enthalpies by 0.06 eV per atom and volumes by 1.7% on average."}, "notes": ["A learned potential took the relaxation's first steps, and DFT finished it. No distortion of lower symmetry was looked for, except any that an order of spins or orbitals brings, so the crystal may be unstable against one.", "The values with spin–orbit coupling rest on a further run, with no atom moved. All the others leave it out.", "The hull is built from a list of measured and predicted phases of these elements, in the same method. Most of those were relaxed by a learned potential and then loosely by DFT, which in a few left the potential's cell as it was.", "A label such as Se1 counts that element's sites, in the structure's order.", "Our list of phases has no other structure of this formula, so none was compared.", "Nearly all the compounds of Fr from which the hull is built are copies of like elements' compounds, so a missing competing phase is likelier than usual.", "Francium has no stable isotope, so this crystal is radioactive.", "The gap in r²SCAN+rVV10 is typically 20 to 30% too narrow, by our tests."], "values": {"formation_energy_eV_per_atom": -1.598, "energy_above_hull_meV_per_atom": 0, "band_gap_eV": 1.72, "gap_is_direct": true, "least_direct_gap_eV": 1.72, "density_g_per_cm3": 5.61, "volume_Å3_per_atom": 38.17, "magnetic_order": "none", "formation_energy_with_spin_orbit_eV_per_atom": -1.6, "band_gap_with_spin_orbit_eV": 1.7, "least_direct_gap_with_spin_orbit_eV": 1.7, "dimensions_of_bonding": 3, "is_polar": false, "nearest_neighbours_Å": {"Zr–Se": 2.49, "Fr–Se": 3.66}, "neighbours": {"Fr": "7 Se at 3.66 to 4.12 Å and 1 Fr at 4.10 Å [1 more Se at 4.90 Å]", "Zr": "5 Se (1 at 2.49 and 4 at 2.65 Å) [ZrSe₅ square pyramid]", "Se1": "1 Zr at 2.49 Å and 6 Fr (2 at 3.74 and 4 at 4.12 Å)", "Se2": "2 Zr at 2.65 Å (94° apart) and 4 Fr (2 at 3.66 and 2 at 3.73 Å)"}, "shortest_distances_of_other_pairs_Å": {"Zr–Zr": 3.9}, "lowest_mixture_of_other_formulas": [{"formula": "Fr4ZrSe4", "space_group": "I-42m", "share_of_atoms": 0.686, "formation_energy_eV_per_atom": -1.473, "structure_is_by_analogy": true}, {"formula": "FrZr4Se8", "space_group": "R-3m", "share_of_atoms": 0.277, "formation_energy_eV_per_atom": -1.603, "structure_is_by_analogy": true}, {"formula": "Fr4Zr3Se14", "space_group": "C2/c", "share_of_atoms": 0.037, "formation_energy_eV_per_atom": -1.208, "structure_is_by_analogy": true}], "energy_above_that_mixture_meV_per_atom": -99}, "structure": {"cell": {"a": 13.278, "b": 9.661, "c": 7.142}, "sites": [["Fr", "8g", 0.1544, 0.1619, 0.25], ["Zr", "4c", 0, 0.5809, 0.25], ["Se", "4c", 0, 0.8384, 0.25], ["Se", "8e", 0.3643, 0, 0]], "relaxed_in": "r²SCAN+rVV10", "before_relaxation": {"source": "a guess, made by putting other elements into another crystal's structure, with its cell estimated from like compounds, by learned potentials and a fit to DFT's volumes", "space_group": "Cmcm", "cell": {"a": 13.441, "b": 9.704, "c": 7.28}, "sites": [["Fr", "8g", 0.156, 0.1607, 0.25], ["Zr", "4c", 0, 0.582, 0.25], ["Se", "4c", 0, 0.8413, 0.25], ["Se", "8e", 0.3644, 0, 0]]}}, "notes_on_the_results": {"notes": ["Through its 5 Se, Zr shares edges with 2 Zr. That count leaves out Fr.", "The formation energy is relative to bcc Fr (a calculated form, as the solid has never been made), ω-Zr (lower in r²SCAN+rVV10 than its usual form) and trigonal Se.", "The relaxed crystal is itself among the listed phases, one built by analogy with a form of Cs₂ZrSe₃.", "No moments survive from a start with parallel spins.", "The band gap is direct, at the zone-boundary point k = (1, 0, 0). Here k is in the reciprocal axes of the conventional cell."]}, "run_times": {"relaxation_and_ground_state": ["The learned potential PET-MAD, first guess at the structure, which DFT may not use (12 atoms): 16 s on 4 vCPUs (AMD EPYC).", "r²SCAN+rVV10 single point, 2 runs (12 atoms): 45 s (16 k-points) and 57 s (24 k-points, spin-polarised) on 4 vCPUs.", "r²SCAN+rVV10 relaxation, 2 runs (12 atoms): 46 s (90 k-points, 2 steps) and 66 s (24 k-points, 8 steps) on 16 vCPUs (Intel Xeon).", "r²SCAN+rVV10 single point with band energies (12 atoms, 24 k-points, bands at 58 k-points): 23 s on 16 vCPUs (Intel Xeon).", "r²SCAN+rVV10 single point with band energies (12 atoms, 24 k-points, bands at 4 k-points): 42 s on 4 vCPUs (Intel Xeon).", "r²SCAN+rVV10+SOC single point with band energies (12 atoms, 16 k-points, bands at 10 k-points): 64 s on 16 vCPUs (AMD EPYC).", "Together these used 64 vCPU-minutes."]}}